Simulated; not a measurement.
{"property": "how strain changes a point defect's energies", "host": "α-Al2O3", "formula": "Al2O3", "defect": "Mg on a site of Al paired with N on a site of O", "symbol": "Mg_Al–N_O", "method": "Plane-wave PAW DFT, in a supercell of 190 sites with one k-point away from Γ, Gaussian smearing of 0.01 eV and no symmetry, at 0 K and without vibrations, dispersion or spin–orbit coupling. Each charge starts from its own lowest site, structure and spin, which a search of many sites, rebonded shapes and random moves had found in r²SCAN and HSE06, without strain and with an older build. HSE06 relaxed the atoms to 0.005 eV/Å without strain, and to 0.01 at each strain of the series. DD-r²SCAN and r²SCAN each moved the atoms again, without strain. Each method has its own lattice and elastic constants, and its cutoff's middle is 510 eV in HSE06, 570 eV in DD-r²SCAN and 570 eV in r²SCAN. DD-r²SCAN is a dielectric-dependent global hybrid on r²SCAN, whose 32.2% of exact exchange is the inverse of r²SCAN's optical permittivity. G₀W₀ gives only the slope of the host's gap, on r²SCAN's orbitals and lattice and among 4×4×4 k-points. Each relaxed cell was searched for lower electronic states, with an open shell's net spin held. A strained one starts from the unstrained structure and magnetic order, so another form may come lower under strain. Dipoles come from the stress less the perfect supercell's, averaged over the defect's own symmetry. Charged formation energies have Kumagai and Oba's correction, with r²SCAN's static permittivity and its slope in the strain. Their dipoles take the band edge's own slope, in place of the program's estimated offset.", "known_error": "Against measurements, and as a share of their mean size, HSE06 missed the volumes of 12 dopants in Si, Ge, GaAs and diamond by 20% on average, the pressure shifts of 16 levels in Si, Ge, GaAs and InP by 19%, and the traceless dipoles of 6 defects in Si and diamond by 26%, with every clear sign right. Most of those levels' shifts are largely the band's own. No other host was checked, and so no oxide or nitride.", "definitions": "Strain and stress are positive in tension. The conventional cell's a lies along x and its b in the plane of x and y, and tensors are listed as xx, yy, zz, yz, xz and xy. The elastic dipole is minus the formation energy's slope in the strain, with the atoms' chemical potentials fixed. The relaxation volume is that energy's slope in the pressure, where 1 Å³ is 6.24 meV/GPa. It's the crystal's change of volume at a fixed number of sites. An atom's listed neighbours are only its nearest, and may leave out bonds that are over about a tenth longer. A charged defect's values depend on where its electrons go, and have the Fermi level tied to the valence band's top unless they name the conduction band. Where a strain splits either edge, dipoles and slopes take its mean, while the series takes the highest valence state and the lowest conduction one. Under biaxial strain the crystal is a film on the named plane with a free face, and under uniaxial stress a bar along the named direction with free sides, both by linear elasticity. Slopes are for the printed orientation under each equivalent plane or direction. The series takes at each sign the one that lowers the energy most, as if the defect could turn. Each charge is oriented and turned by itself, so the difference of two charges' printed slopes needn't be a level's. The values hold only for the printed form and its copies under the host's symmetry. Any form on an unlike site or along an unlike bond wasn't strained, though it can lie close in energy and have slopes of the other sign.", "notes": ["By the search it can also take the charge -2, +2, +3 and +4, at which it wasn't strained.", "All the methods share a supercell and k-point that needn't have the host's symmetry. Where an unpaired electron has nearly equal orbitals to choose from, that can pick one or turn the dipole."], "host_crystal": {"space_group": "R-3c", "a_b_c_Å": {"HSE06": [4.753, 4.753, 12.98], "DD-r²SCAN": [4.719, 4.719, 12.89], "r²SCAN": [4.759, 4.759, 12.996]}, "volume_per_atom_Å3": {"HSE06": 8.46, "DD-r²SCAN": 8.29, "r²SCAN": 8.5}, "bulk_modulus_GPa": {"HSE06": 258, "DD-r²SCAN": 277, "r²SCAN": 255}, "elastic_constants_in_HSE06_GPa": {"C11": 500, "C12": 166, "C13": 121, "C14": 21, "C24": -21, "C33": 503, "C44": 150, "C56": 21, "C66": 167}, "band_gap_eV": {"HSE06": 8.17, "DD-r²SCAN": 10.51, "r²SCAN": 7.15}, "gap_under_pressure_meV_per_GPa": {"HSE06": 51.3, "DD-r²SCAN": 50.2, "r²SCAN": 49.6, "G₀W₀": 56.8}, "dipole_to_add_per_unit_charge_for_the_conduction_band_in_HSE06_eV": [17.6, 17.6, 5.3, 0.0, 0.0, 0.0]}, "states": [{"charge": 1, "net_spin_μB": 1, "structure_in_HSE06": {"point_group_within_0.04_Å": "1", "in_words": "One N has 1 O at 1.41 Å and 1 Al at 1.93 Å, and lies 0.67 Å from a site of O, which in the perfect crystal has 4 neighbours at a mean 1.91 Å. One Mg has 4 O at 1.84 to 1.96 Å, 1 N at 2.15 Å, 1 O at 2.21 Å and 1 Al at 2.63 Å, and lies 0.28 Å from a site of Al, which in the perfect crystal has 6 neighbours at a mean 1.91 Å. The host's other largest moves are O by 0.83 Å. The largest moments, in μB, are 0.64 on N and 0.11 on O.", "nearest_atoms_Å": ["N -0.91 -0.30 0.49", "Mg 0.91 0.30 -0.48", "O -0.45 -1.08 -0.60", "O 2.59 0.24 -1.24", "O -0.26 1.60 -1.29", "Al -1.68 -1.40 1.88", "O 1.51 1.37 1.04", "O 1.49 -1.17 1.06", "Al 3.18 1.48 0.13"]}, "Bader_charges_and_volumes_in_HSE06": "N -0.77 e and 10.9 Å³; Mg +1.74 e and 4.3 Å³; the perfect host's Al +2.59 e and 3.1 Å³; the perfect host's O -1.72 e and 12.0 Å³", "elastic_dipole_eV": {"HSE06": [14.4, 11.4, 15.5, -7.0, 3.2, 0.0], "DD-r²SCAN": [15.0, 12.0, 15.7, -7.3, 3.3, 0.2], "r²SCAN": [13.9, 11.4, 15.2, -6.9, 3.1, 0.1]}, "relaxation_volume_Å3": {"HSE06": 8.6, "DD-r²SCAN": 8.3, "r²SCAN": 8.5}, "relaxation_volume_with_the_Fermi_level_at_the_conduction_band_Å3": {"HSE06": 16.8, "DD-r²SCAN": 16.3, "r²SCAN": 16.5}, "slopes_of_the_formation_energy": {"meV_per_%_of_biaxial_strain": {"(0 0 1)": {"HSE06": -183, "DD-r²SCAN": -194, "r²SCAN": -180}}, "meV_per_%_of_strain_under_uniaxial_stress": {"[1 0 0]": {"HSE06": -97, "DD-r²SCAN": -101, "r²SCAN": -93}, "[0 1 0]": {"HSE06": -53, "DD-r²SCAN": -55, "r²SCAN": -52}, "[1 1 0]": {"HSE06": -42, "DD-r²SCAN": -49, "r²SCAN": -45}}}}, {"charge": 0, "net_spin_μB": 2, "structure_in_HSE06": {"point_group_within_0.04_Å": "1", "in_words": "One N has 2 Al at 1.91 to 1.92 Å, 1 Al at 2.25 Å and 1 Mg at 2.29 Å, and lies 0.25 Å from a site of O, which in the perfect crystal has 4 neighbours at a mean 1.91 Å. One Mg has 5 O at 1.90 to 2.13 Å, 1 N at 2.29 Å and 1 Al at 2.74 Å, and lies 0.16 Å from a site of Al, which in the perfect crystal has 6 neighbours at a mean 1.91 Å. The largest moments, in μB, are 1.40 on N.", "nearest_atoms_Å": ["N 0.43 0.76 -0.75", "Mg -0.43 -0.76 0.75", "O -1.39 -2.22 1.48", "Al -0.48 2.12 0.23", "Al 2.12 0.61 -1.67", "O 1.37 -0.83 1.44", "O -1.16 0.88 1.50", "O -1.82 -0.72 -0.78", "O 0.38 -1.98 -0.80", "Al -0.41 -0.83 -2.10", "Al -2.74 -2.10 0.12"]}, "Bader_charges_and_volumes_in_HSE06": "N -1.06 e and 12.6 Å³; Mg +1.74 e and 4.3 Å³", "elastic_dipole_eV": {"HSE06": [11.5, 11.7, 12.0, 2.9, -2.9, -1.6], "DD-r²SCAN": [12.3, 12.5, 12.8, 3.3, -3.2, -1.5], "r²SCAN": [11.0, 11.0, 11.5, 2.6, -2.7, -1.8]}, "relaxation_volume_Å3": {"HSE06": 7.3, "DD-r²SCAN": 7.3, "r²SCAN": 7.0}, "slopes_of_the_formation_energy": {"meV_per_%_of_biaxial_strain": {"(0 0 1)": {"HSE06": -175, "DD-r²SCAN": -186, "r²SCAN": -167}}, "meV_per_%_of_strain_under_uniaxial_stress": {"[1 0 0]": {"HSE06": -55, "DD-r²SCAN": -58, "r²SCAN": -54}, "[0 1 0]": {"HSE06": -78, "DD-r²SCAN": -82, "r²SCAN": -77}, "[1 1 0]": {"HSE06": -51, "DD-r²SCAN": -57, "r²SCAN": -46}}}}, {"charge": -1, "net_spin_μB": 1, "structure_in_HSE06": {"point_group_within_0.04_Å": "1", "in_words": "One N has 3 Al at 1.85 to 1.96 Å and 1 Mg at 2.17 Å, and lies on a site of O, which in the perfect crystal has 4 neighbours at a mean 1.91 Å. One Mg has 5 O at 1.93 to 2.11 Å, 1 N at 2.17 Å and 2 Al at 2.67 to 2.75 Å, and lies on a site of Al, which in the perfect crystal has 6 neighbours at a mean 1.91 Å. The largest moments, in μB, are 0.72 on N.", "nearest_atoms_Å": ["N 0.40 0.68 -0.75", "Mg -0.40 -0.68 0.75", "Al 2.08 0.71 -1.52", "Al -0.36 2.09 0.23", "O -1.35 -2.15 1.55", "O -1.12 0.93 1.57", "Al -0.33 -0.70 -1.93", "O 1.40 -0.78 1.52", "O -1.87 -0.71 -0.71", "O 0.41 -1.98 -0.71", "Al -2.72 -2.05 0.19"]}, "Bader_charges_and_volumes_in_HSE06": "N -1.71 e and 13.3 Å³; Mg +1.74 e and 4.2 Å³", "elastic_dipole_eV": {"HSE06": [15.1, 14.8, 4.9, 1.4, -2.0, 0.6], "DD-r²SCAN": [15.7, 15.6, 5.3, 1.5, -2.2, 0.7], "r²SCAN": [14.8, 14.5, 4.4, 1.4, -1.9, 0.6]}, "relaxation_volume_Å3": {"HSE06": 7.1, "DD-r²SCAN": 6.9, "r²SCAN": 6.9}, "relaxation_volume_with_the_Fermi_level_at_the_conduction_band_Å3": {"HSE06": -1.1, "DD-r²SCAN": -1.1, "r²SCAN": -1.1}, "slopes_of_the_formation_energy": {"meV_per_%_of_biaxial_strain": {"(0 0 1)": {"HSE06": -276, "DD-r²SCAN": -287, "r²SCAN": -272}}, "meV_per_%_of_strain_under_uniaxial_stress": {"[1 0 0]": {"HSE06": -96, "DD-r²SCAN": -99, "r²SCAN": -95}, "[0 1 0]": {"HSE06": -87, "DD-r²SCAN": -91, "r²SCAN": -86}, "[1 1 0]": {"HSE06": -107, "DD-r²SCAN": -113, "r²SCAN": -106}}}}], "levels": [{"transition": "(+1/0)", "above_the_valence_band_eV": {"HSE06": 1.62, "DD-r²SCAN": 2.37, "r²SCAN": 0.58}, "growth_of_its_distance_from_the_valence_band_meV_per_GPa": {"HSE06": -8, "DD-r²SCAN": -6, "r²SCAN": -9}, "growth_of_its_distance_from_the_conduction_band_meV_per_GPa": {"HSE06": 59, "DD-r²SCAN": 56, "r²SCAN": 59}}, {"transition": "(0/-1)", "above_the_valence_band_eV": {"HSE06": 1.92, "DD-r²SCAN": 2.97, "r²SCAN": 1.21}, "growth_of_its_distance_from_the_valence_band_meV_per_GPa": {"HSE06": -2, "DD-r²SCAN": -2, "r²SCAN": -1}, "growth_of_its_distance_from_the_conduction_band_meV_per_GPa": {"HSE06": 53, "DD-r²SCAN": 52, "r²SCAN": 50}}], "agreement_of_the_methods": "Each of the defect's volumes and slopes has 3 methods. Of the 20 that aren't close to zero, they agree on every sign, and their range is a median 6% of the largest size. They agree on the order of the charges' volumes. With r²SCAN in a supercell of 380 sites with its own shape and k-point, the relaxation volume of the charge +1 is 8.5 Å³ against 8.5, which differs by 0% of the host's volume per atom. Its dipole's components change by up to 0.1 eV and its principal values by 0.1, of at most 21.3. With r²SCAN in a supercell of 380 sites with its own shape and k-point, the relaxation volume of the charge 0 is 7.0 Å³ against 7.0, which differs by 0% of the host's volume per atom. Its dipole's components change by up to 0.1 eV and its principal values by 0.1, of at most 16.0. With r²SCAN in a supercell of 380 sites with its own shape and k-point, the relaxation volume of the charge -1 is 6.9 Å³ against 6.9, which differs by 0% of the host's volume per atom. Its dipole's components change by up to 0.0 eV and its principal values by 0.0, of at most 15.3.", "series_in_HSE06": {"hydrostatic_pressure": {"volume_change_%": [-1.5, 0.0, 1.5], "pressure_GPa": [3.99, 0.0, -3.74], "band_gap_eV": [8.369, 8.17, 7.973], "charge_+1": {"change_in_formation_energy_meV": [206, 0, -207], "the_same_at_the_conduction_band_meV": [405, 0, -404], "mean_distance_from_N_to_its_1_nearest_O_Å": [1.411, 1.411, 1.411], "mean_distance_from_Mg_to_its_4_nearest_O_Å": [1.905, 1.915, 1.924]}, "charge_0": {"change_in_formation_energy_meV": [176, 0, -176], "mean_distance_from_N_to_its_2_nearest_Al_Å": [1.908, 1.917, 1.926], "mean_distance_from_Mg_to_its_4_nearest_O_Å": [1.949, 1.961, 1.973]}, "charge_-1": {"change_in_formation_energy_meV": [171, 0, -170], "mean_distance_from_N_to_its_3_nearest_Al_Å": [1.887, 1.896, 1.905], "mean_distance_from_Mg_to_its_5_nearest_O_Å": [1.992, 2.004, 2.016]}, "(+1/0)_above_the_valence_band_eV": [1.588, 1.617, 1.648], "(0/-1)_above_the_valence_band_eV": [1.917, 1.922, 1.928]}, "biaxial_strain_on_(0 0 1)": {"strain_%": [-2.0, -1.0, 0.0, 1.0, 2.0], "stress_GPa": [-13.01, -6.29, 0.0, 5.88, 11.37], "volume_change_per_unit_strain": 1.52, "band_gap_eV": [8.594, 8.408, 8.17, 7.843, 7.519], "rise_of_the_valence_top_beyond_its_mean_slope_meV": [222, 88, 0, -2, -6], "charge_+1": {"change_in_formation_energy_meV": [560, 263, 0, -192, -400], "the_same_at_the_conduction_band_meV": [984, 501, 0, -518, -1051], "mean_distance_from_N_to_its_1_nearest_O_Å": [1.409, 1.41, 1.411, 1.411, 1.411], "mean_distance_from_Mg_to_its_4_nearest_O_Å": [1.892, 1.903, 1.915, 1.926, 1.938]}, "charge_0": {"change_in_formation_energy_meV": [321, 168, 0, -181, -374], "mean_distance_from_N_to_its_2_nearest_Al_Å": [1.905, 1.911, 1.917, 1.923, 1.929], "mean_distance_from_Mg_to_its_4_nearest_O_Å": [1.934, 1.948, 1.961, 1.975, 1.989]}, "charge_-1": {"change_in_formation_energy_meV": [320, 186, 0, -277, -553], "mean_distance_from_N_to_its_3_nearest_Al_Å": [1.877, 1.886, 1.896, 1.907, 1.917], "mean_distance_from_Mg_to_its_5_nearest_O_Å": [1.977, 1.991, 2.004, 2.018, 2.032]}, "(+1/0)_above_the_valence_band_eV": [1.378, 1.522, 1.617, 1.627, 1.643], "(0/-1)_above_the_valence_band_eV": [1.921, 1.94, 1.922, 1.827, 1.743]}, "uniaxial_stress_along_[1 0 0]_unless_another_is_named": {"strain_%": [-1.0, 0.0, 1.0], "stress_GPa": [-4.3, 0.0, 4.23], "volume_change_per_unit_strain": 0.53, "band_gap_eV": [8.242, 8.17, 8.053], "rise_of_the_valence_top_beyond_its_mean_slope_meV": [40, 0, 0], "charge_+1": {"direction": ["[1 1 0]", null, "[1 0 0]"], "change_in_formation_energy_meV": [79, 0, -99], "the_same_at_the_conduction_band_meV": [151, 0, -216], "mean_distance_from_N_to_its_1_nearest_O_Å": [1.407, 1.411, 1.409], "mean_distance_from_Mg_to_its_4_nearest_O_Å": [1.909, 1.915, 1.92]}, "charge_0": {"direction": ["[1 1 0]", null, "[0 1 0]"], "change_in_formation_energy_meV": [48, 0, -80], "mean_distance_from_N_to_its_2_nearest_Al_Å": [1.921, 1.917, 1.923], "mean_distance_from_Mg_to_its_4_nearest_O_Å": [1.959, 1.961, 1.965]}, "charge_-1": {"direction": ["[0 1 0]", null, "[1 1 0]"], "change_in_formation_energy_meV": [46, 0, -108], "mean_distance_from_N_to_its_3_nearest_Al_Å": [1.891, 1.896, 1.9], "mean_distance_from_Mg_to_its_5_nearest_O_Å": [1.997, 2.004, 2.008]}, "(+1/0)_above_the_valence_band_eV": [1.586, 1.617, 1.637], "(0/-1)_above_the_valence_band_eV": [1.92, 1.922, 1.893]}}, "run_times": ["HSE06 relaxation and search for lower states of the perfect supercell, in the DFT code (190 atoms): 35 s on one H200.", "HSE06 relaxation and search for lower states, in the DFT code, 3 runs (190 atoms): 27 to 34 s each on one H100.", "HSE06 relaxations and searches for lower states under strain of the perfect supercell, in the DFT code (190 atoms): 43 s on one H100.", "HSE06 relaxations and searches for lower states under strain of the perfect supercell, in the DFT code, 4 runs (190 atoms): 38 to 74 s each on one H200.", "HSE06 relaxations and searches for lower states under strain, in the DFT code, 3 runs (190 atoms): 165 to 212 s each on one H100.", "DD-r²SCAN relaxation and search for lower states of the perfect supercell, in the DFT code (190 atoms): 36 s on one H200.", "DD-r²SCAN relaxation and search for lower states, in the DFT code, 3 runs (190 atoms): 38 to 43 s each on one H100.", "r²SCAN relaxation and search for lower states of the perfect supercell, in the DFT code (190 atoms): 118 s on 8 vCPUs (AMD EPYC).", "r²SCAN relaxation and search for lower states, in the DFT code, 3 runs (190 atoms): 219 to 591 s each on 8 vCPUs (AMD EPYC 9755, Intel Xeon).", "r²SCAN relaxation and search for lower states of the perfect supercell, in the DFT code (380 atoms): 206 s on 16 vCPUs (AMD EPYC).", "r²SCAN relaxation and search for lower states, in the DFT code, 3 runs (380 atoms): 561 to 945 s each on 16 vCPUs (AMD EPYC 9755, Intel Xeon, Intel Xeon 6975P-C)."]}